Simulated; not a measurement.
{"formula": "TlCu2NbS4", "space_group": "Ama2", "property": "band gap", "method": {"name": "HSE06, without phonons or spin–orbit coupling, but for the values that name the coupling", "program": "dft", "known_error": "In our tests on 56 compounds of Tl, Pb or Bi, HSE06 without spin–orbit coupling missed the measured gap by 0.5 eV on average, and was usually too wide."}, "notes": ["The change that spin–orbit coupling makes to the gap is from HSE06 made self-consistent with it.", "In our tests on 16 gaps under 4 eV, HSE06 with the coupling was 0.2 eV narrower than measured on average, and it can be 1 eV narrower in an ionic crystal.", "Coordinates of k are in the reciprocal axes of the conventional cell."], "structure": {"cell": {"a": 7.394, "b": 18.354, "c": 5.517}, "sites": [["Tl", "4b", 0.25, 0.1814, 0], ["Cu", "4a", 0, 0, 0.2321], ["Cu", "4b", 0.25, 0.3948, 0.2132], ["Nb", "4b", 0.25, 0.388, 0.713], ["S", "4b", 0.25, 0.2908, 0.4541], ["S", "4b", 0.25, 0.4933, 0.477], ["S", "8c", 0.0009, 0.1055, 0.4594]], "relaxed_in": "r²SCAN", "starting_structure": "a guess, made by putting other elements into another crystal's structure, and relaxing or resizing it with learned potentials"}, "values": {"band_gap_eV": 2.5, "gap_type": "indirect", "valence_top_at": "zone-boundary point k = (0, 1, 0)", "conduction_bottom_at": "zone-boundary point k = (0, 0.5, 0.5)", "least_direct_gap_eV": 2.54, "least_direct_gap_at": "zone-boundary point k = (0, 0.5, 0.5)", "band_gap_with_spin_orbit_eV": 2.33, "gap_type_with_spin_orbit": "indirect, but nearly direct", "least_direct_gap_with_spin_orbit_eV": 2.34}, "ground_state": {"method": "r²SCAN", "program": "dft", "energy_above_hull_meV_per_atom": 0, "band_gap_eV": 1.77, "band_gap_with_spin_orbit_eV": 1.62, "magnetic_order": "none"}, "run_times": {"this_property": ["HSE06 single point with band energies, 2 runs (16 atoms, bands at 3 k-points): 20 s (36 k-points) and 31 s (15 k-points) on 16 vCPUs.", "HSE06+SOC single point with band energies (16 atoms, 15 k-points, bands at 3 k-points): 2.0 min on 32 vCPUs (Intel Xeon).", "Together these used 78 vCPU-minutes."]}}